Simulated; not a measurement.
{"material": "Ia-3 Y₂O₃(110) on Pm-3m K₃OI(110)", "family": "junctions of semiconductors and insulators", "design": {"substrate": "K3OI", "film": "Y2O3", "fit": 1}, "method": "One abrupt interface between two stoichiometric slabs in vacuum, at 0 K, with the film strained to the substrate. Indices are on the axes of each space group's standard setting. Each crystal was relaxed beforehand in r²SCAN+rVV10 in VASP. The learned potential PET-MAD ranked its faces and endings, and with D3 chose the arrangement, and but for magnetic metals and some other magnets set the film's thinning and inner displacements and each slab's far face, which DFT holds as they are. r²SCAN+rVV10 in our DFT code (PAW, 480 eV, dipole correction) relaxed up to 6 Å on each side of the interface, and the same atoms of each slab alone, for up to three pairs of endings. The values are those of the pair with the highest work of separation less the cost of its two cuts, which is the potential's less what the bare slabs gain in DFT. Band edges are those of the unstrained bulk crystals in HSE06, plus any spin–orbit shift from r²SCAN in VASP, lined up by the atoms' potentials in each slab's middle, and followed to the interface along any field there.", "check_against_measurements": {"summary": "The valence offsets were compared with published measurements on 103 pairs, whatever face was measured, and the conduction offsets on 40, many of them derived from measured gaps. They were 0.91 and 0.93 eV off (root mean square). Half of the valence offsets were within 0.38 eV, but 19 missed by over 1 eV, and the worst by 3.9 eV. Sorted afterwards, those with a face that is said to be made neutral by a partly filled plane, or with a warning of a field, did no better than predicting no change, and those with a gap of over 6 eV were about 1.2 eV off. The work and the dipole are unchecked. About a fifth of the library was added after this comparison: most of its magnets, ordered alloys and semimetals, every crystal of over 24 atoms, and those with Pr, Nd or a noble gas.", "properties": {"valence offset": {"bar": "missed, with a mean error in a change of 0.92 eV, against a bar of 0.35 and 1.76 for predicting no change", "least_change_taken_as_resolved": "0.95 eV"}, "conduction offset": {"bar": "missed, with a mean error in a change of 0.70 eV, against a bar of 0.35 and 1.42 for predicting no change", "least_change_taken_as_resolved": "0.95 eV"}}}, "warnings": ["Only those faces of Y₂O₃ that have small cells were tried, so it may have one of lower energy.", "Nothing tests how far the two crystals would react in time, or whether this interface could be grown. Other faces, endings or oxygen contents can give very different values."], "caution": "Some of these results are doubtful; see the notes after them.", "substrate": {"formula": "K3OI", "space_group": "Pm-3m", "lattice_lengths_A": [5.258, 5.258, 5.258], "face": "(110)", "cells_in_the_ending": 1, "outer_planes_before_relaxing": "K, KOI at 1.9 Å (the cut goes through a plane of K₂, and leaves it partly filled, with K)", "on_the_relaxed_bare_face": "each element's outermost atom lies at a depth of 0.0 Å for K, 1.5 Å for I and 1.6 Å for O", "hse06_gap_eV": 2.36, "r2scan_rvv10_gap_without_spin_orbit_coupling_eV": 1.57, "spin_orbit_coupling_included": true, "bare_ionisation_energy_eV": 2.09, "bare_electron_affinity_eV": -0.26}, "film": {"formula": "Y2O3", "space_group": "Ia-3", "lattice_lengths_A": [10.585, 10.585, 10.585], "face": "(110)", "cells_in_the_ending": 1, "outer_planes_before_relaxing": "Y₃O₃, YO₃ at 0.4 Å, YO₃ at 1.9 Å, Y₃O₂ at 2.2 Å", "on_the_relaxed_bare_face": "each element's outermost atom lies at a depth of 0.0 Å for O and 0.0 Å for Y", "note": "The lattice lengths are the unstrained crystal's, and the bare levels the strained film's.", "hse06_gap_eV": 5.68, "r2scan_rvv10_gap_without_spin_orbit_coupling_eV": 4.61, "spin_orbit_coupling_included": true, "bare_ionisation_energy_eV": 5.91, "bare_electron_affinity_eV": 0.23}, "fit": "1 cell of Y₂O₃(110) on 2 of K₃OI(110), with [1-11] along [1-11], in 78.2 Å² and 150 atoms; the film is strained by −0.7% and −0.7% in the plane and +0.6% along its normal", "values": {"valence_offset_eV": -0.89, "conduction_offset_eV": 2.43, "work_of_separation_J_per_m2": 0.99, "shortest_distance_across_A": 2.13, "interface_dipole_eV": 2.93, "alignment": "straddling (type I), with the lower conduction edge in K₃OI and the higher valence edge in K₃OI"}, "standard_errors": {}, "definitions": {"valence_offset_eV": "The film's valence edge less the substrate's.", "conduction_offset_eV": "The film's conduction edge less the substrate's.", "work_of_separation_J_per_m2": "The energy to part the interface into two relaxed slabs, with the film still strained.", "shortest_distance_across_A": "The shortest distance between an atom of the substrate and one of the film.", "interface_dipole_eV": "How far joining raises the film's levels against the substrate's, from where a common vacuum level puts them."}, "search": ["the learned potential PET-MAD, with D3's dispersion, relaxed 32 placings of 2 pairs of endings, and has a work of separation of 1.02 J/m² for this one", "K₃OI ends, before relaxing and in one cell of its face, in K, KOI at 1.9 Å (the cut goes through a plane of K₂, and leaves it partly filled, with K)", "Y₂O₃ ends, before relaxing and in one cell of its face, in Y₃O₃, YO₃ at 0.4 Å, YO₃ at 1.9 Å, Y₃O₂ at 2.2 Å"], "other_endings": ["in the same DFT with Y₂O₃ ending in YO₃, Y₃O₂ at 0.4 Å, O at 0.6 Å, Y₃O₃ at 2.1 Å, which ranks 0.09 J/m² behind: valence offset −1.22 eV, conduction offset +2.10 eV, dipole +2.77 eV and work of separation 0.90 J/m², with a bare ionisation energy of 6.09 eV for Y₂O₃ and Y–O nearest across (its joined cell's furthest atom, of K, moved 3.08 Å; less sure, for states deep in a bare slab's gap, a rearranged joined cell and the start of a reaction or of mixing)"], "bonding": "shortest distance across 2.13 Å (Y–O, the film's atom first); contacts within 1.17 times their covalent radii and 0.7 Å of both atoms' shortest: Y–O 2.6 per nm² at 2.13–2.24 Å, O–K 9.0 per nm² at 2.46–2.95 Å, Y–I 1.3 per nm² at 3.66 Å", "structure": {"cell_A": [[5.258, 7.436, 0.0], [-5.258, 7.436, 0.0], [0.0, 0.0, 50.4]], "symbols": "K K O I K K K O I K K K O I K K K O I K K K O I K K K O I K K K O I K K K O I K K K O I K K K O I K O Y O O Y Y O O Y O Y O O O Y Y O O O Y O Y O O Y Y O O Y O Y O O O Y Y O O O Y O Y O O Y Y O O Y O Y O O O Y Y O O O Y O Y O O Y Y O O Y O Y O O O Y Y O O O Y O Y O O Y Y O O Y O Y O O O Y Y O O O Y", "substrate_atoms": 50, "positions_from_the_learned_potential_A": [[2.63, 5.53, 6.76], [0.0, 3.36, 8.33], [2.62, 3.78, 8.39], [0.0, 14.63, 8.34], [-2.63, 9.15, 10.02], [2.63, 5.49, 10.31], [0.0, 0.0, 12.04], [-2.63, 7.44, 12.04], [0.0, 3.72, 12.04], [2.63, 5.58, 13.9], [-2.63, 9.3, 13.9], [0.0, 3.72, 15.76], [2.63, 3.72, 15.76], [0.0, 0.0, 15.76], [-2.63, 9.3, 17.62], [2.63, 5.58, 17.62], [5.21, 7.39, 19.5], [-2.67, 7.46, 19.53], [-0.03, 3.73, 19.32], [1.74, 5.6, 21.83], [-2.37, 9.53, 20.83], [-1.55, 3.8, 24.59], [2.11, 5.22, 24.27], [0.62, 1.78, 23.05], [3.95, 6.98, 24.45], [-2.63, 5.53, 6.76], [0.0, 10.8, 8.33], [-2.63, 3.78, 8.39], [0.0, 7.2, 8.34], [2.62, 9.15, 10.02], [-2.63, 5.49, 10.31], [0.0, 7.44, 12.04], [2.63, 7.44, 12.04], [-0.0, 11.15, 12.04], [-2.63, 5.58, 13.9], [2.63, 9.3, 13.9], [-0.0, 11.15, 15.76], [-2.63, 3.72, 15.76], [0.0, 7.44, 15.76], [2.63, 9.3, 17.62], [-2.63, 5.58, 17.62], [-0.02, 7.33, 19.44], [2.59, 7.42, 19.59], [0.15, 11.24, 19.42], [-3.13, 6.04, 21.86], [2.75, 9.35, 21.16], [-0.89, 11.38, 23.94], [-3.66, 5.24, 24.35], [0.06, 8.34, 22.88], [-2.33, 7.34, 25.01], [-0.06, 12.7, 43.64], [-1.34, 7.56, 43.46], [0.11, 9.18, 43.58], [-0.62, 1.51, 43.43], [-1.32, 10.97, 43.27], [-1.32, 3.51, 43.24], [-2.2, 5.52, 43.38], [2.45, 5.17, 43.06], [3.92, 6.91, 43.09], [-2.68, 9.11, 43.02], [1.32, 12.61, 41.92], [0.1, 3.74, 41.67], [-0.34, 7.15, 41.62], [2.55, 10.66, 41.64], [0.95, 9.09, 41.52], [0.91, 1.63, 41.6], [2.53, 7.53, 41.38], [-0.3, 11.04, 41.34], [0.1, 14.42, 41.38], [1.3, 5.6, 41.27], [-2.75, 9.01, 39.96], [-1.38, 3.75, 39.84], [-2.87, 5.53, 39.88], [2.86, 5.21, 39.69], [3.9, 7.22, 39.62], [-1.38, 7.23, 39.61], [-0.34, 1.8, 39.56], [0.13, 8.93, 39.39], [-1.36, 10.7, 39.38], [-0.02, 5.42, 39.29], [-4.0, 8.84, 37.99], [2.4, 7.46, 37.91], [-2.4, 3.42, 37.9], [-0.01, 14.35, 37.83], [-3.66, 5.37, 37.74], [1.59, 5.36, 37.74], [-0.01, 11.26, 37.65], [-2.39, 7.31, 37.59], [-2.85, 10.71, 37.58], [1.25, 9.32, 37.49], [-0.01, 5.29, 36.18], [3.89, 7.46, 36.11], [0.12, 1.81, 36.1], [-0.34, 8.93, 35.94], [-1.37, 3.5, 35.86], [-1.38, 10.94, 35.86], [2.84, 5.52, 35.78], [-2.87, 5.2, 35.62], [-1.38, 6.99, 35.61], [2.52, 9.16, 35.54], [1.26, 5.13, 34.23], [0.1, 11.17, 34.14], [4.9, 7.13, 34.13], [-2.74, 10.62, 34.07], [0.91, 1.64, 33.98], [0.92, 9.08, 33.98], [-2.74, 7.53, 33.89], [-0.35, 3.59, 33.83], [0.1, 6.99, 33.81], [1.25, 13.03, 33.73], [2.52, 9.01, 32.42], [-1.38, 11.17, 32.34], [2.39, 5.52, 32.33], [-2.41, 5.21, 32.17], [-1.38, 7.22, 32.09], [3.88, 7.22, 32.1], [-0.34, 9.23, 32.02], [0.12, 1.48, 31.86], [-1.36, 3.27, 31.85], [-0.01, 12.87, 31.77], [1.27, 8.84, 30.47], [-2.85, 7.45, 30.37], [-2.39, 10.84, 30.37], [-0.0, 6.89, 30.3], [1.61, 5.36, 30.2], [-3.69, 5.36, 30.17], [-0.0, 3.83, 30.15], [2.88, 7.31, 30.06], [2.39, 10.72, 30.07], [1.26, 1.9, 30.02], [-0.02, 12.68, 28.61], [-1.36, 7.41, 28.57], [0.1, 9.21, 28.62], [-0.34, 1.55, 28.46], [-1.36, 10.94, 28.3], [-1.43, 3.58, 28.3], [-2.46, 5.54, 28.19], [2.41, 5.17, 28.08], [3.91, 6.99, 28.07], [-2.73, 9.13, 27.95], [1.18, 12.45, 26.54], [0.08, 3.75, 26.6], [-0.34, 7.13, 26.57], [2.42, 10.58, 26.7], [0.92, 9.03, 26.61], [0.84, 1.74, 26.68], [2.51, 7.52, 26.48], [-0.4, 10.86, 26.3], [-4.94, 7.13, 26.4], [1.28, 5.62, 26.19]], "relaxed_positions_A": [[2.63, 5.53, 6.76], [0.0, 3.36, 8.33], [2.62, 3.78, 8.39], [0.0, 14.63, 8.34], [-2.63, 9.15, 10.02], [2.63, 5.49, 10.31], [0.0, 0.0, 12.04], [-2.63, 7.44, 12.04], [0.0, 3.72, 12.04], [2.63, 5.58, 13.9], [-2.63, 9.3, 13.9], [0.0, 3.72, 15.76], [2.63, 3.72, 15.76], [0.0, 0.0, 15.76], [-2.63, 9.3, 17.62], [2.63, 5.58, 17.62], [5.22, 7.4, 19.52], [-2.66, 7.46, 19.52], [-0.02, 3.73, 19.31], [1.77, 5.56, 21.84], [-2.35, 9.49, 20.84], [-1.56, 3.79, 24.61], [2.12, 5.21, 24.27], [0.59, 1.77, 23.04], [3.94, 6.99, 24.46], [-2.63, 5.53, 6.76], [0.0, 10.8, 8.33], [-2.63, 3.78, 8.39], [0.0, 7.2, 8.34], [2.62, 9.15, 10.02], [-2.63, 5.49, 10.31], [0.0, 7.44, 12.04], [2.63, 7.44, 12.04], [0.0, 11.15, 12.04], [-2.63, 5.58, 13.9], [2.63, 9.3, 13.9], [0.0, 11.15, 15.76], [-2.63, 3.72, 15.76], [0.0, 7.44, 15.76], [2.63, 9.3, 17.62], [-2.63, 5.58, 17.62], [-0.01, 7.33, 19.46], [2.6, 7.43, 19.57], [0.14, 11.26, 19.42], [-3.11, 6.04, 21.88], [2.74, 9.33, 21.15], [-0.87, 11.38, 23.95], [-3.66, 5.23, 24.36], [0.08, 8.28, 22.93], [-2.34, 7.34, 25.05], [-0.06, 12.7, 43.63], [-1.34, 7.56, 43.45], [0.11, 9.18, 43.57], [-0.63, 1.5, 43.42], [-1.32, 10.97, 43.27], [-1.32, 3.51, 43.23], [-2.2, 5.52, 43.38], [2.44, 5.16, 43.06], [3.91, 6.91, 43.08], [-2.69, 9.1, 43.02], [1.32, 12.61, 41.91], [0.1, 3.73, 41.67], [-0.35, 7.14, 41.61], [2.55, 10.66, 41.64], [0.95, 9.08, 41.52], [0.91, 1.62, 41.59], [2.52, 7.53, 41.37], [-0.3, 11.03, 41.34], [0.1, 14.42, 41.37], [1.3, 5.59, 41.26], [-2.75, 9.0, 39.95], [-1.38, 3.75, 39.84], [-2.88, 5.53, 39.88], [2.86, 5.2, 39.68], [3.9, 7.22, 39.61], [-1.38, 7.23, 39.6], [-0.34, 1.8, 39.55], [0.13, 8.92, 39.38], [-1.36, 10.7, 39.38], [-0.02, 5.42, 39.29], [-4.0, 8.84, 37.99], [2.4, 7.45, 37.9], [-2.4, 3.42, 37.89], [-0.01, 14.34, 37.83], [-3.66, 5.36, 37.74], [1.59, 5.36, 37.74], [-0.01, 11.26, 37.65], [-2.39, 7.31, 37.58], [-2.85, 10.7, 37.58], [1.25, 9.32, 37.49], [-0.01, 5.29, 36.18], [3.89, 7.46, 36.1], [0.12, 1.8, 36.09], [-0.34, 8.92, 35.93], [-1.38, 3.5, 35.86], [-1.38, 10.94, 35.86], [2.84, 5.51, 35.78], [-2.88, 5.2, 35.62], [-1.38, 6.98, 35.61], [2.52, 9.15, 35.53], [1.25, 5.12, 34.22], [0.09, 11.17, 34.13], [4.9, 7.13, 34.13], [-2.74, 10.62, 34.06], [0.91, 1.64, 33.97], [0.92, 9.08, 33.97], [-2.74, 7.53, 33.88], [-0.35, 3.58, 33.82], [0.1, 6.98, 33.81], [1.25, 13.03, 33.72], [2.52, 9.0, 32.41], [-1.39, 11.17, 32.34], [2.39, 5.52, 32.33], [-2.41, 5.21, 32.17], [-1.38, 7.22, 32.09], [3.88, 7.22, 32.09], [-0.34, 9.23, 32.01], [0.12, 1.48, 31.85], [-1.37, 3.27, 31.84], [-0.01, 12.87, 31.77], [1.27, 8.83, 30.47], [-2.85, 7.45, 30.36], [-2.4, 10.83, 30.36], [-0.01, 6.88, 30.3], [1.61, 5.36, 30.19], [-3.69, 5.36, 30.17], [-0.0, 3.83, 30.15], [2.88, 7.3, 30.05], [2.39, 10.72, 30.06], [1.26, 1.89, 30.02], [-0.02, 12.67, 28.61], [-1.36, 7.41, 28.57], [0.1, 9.2, 28.62], [-0.34, 1.54, 28.46], [-1.37, 10.93, 28.31], [-1.43, 3.58, 28.3], [-2.46, 5.54, 28.18], [2.41, 5.17, 28.08], [3.9, 6.98, 28.07], [-2.74, 9.12, 27.94], [1.17, 12.44, 26.55], [0.08, 3.76, 26.6], [-0.34, 7.12, 26.57], [2.42, 10.57, 26.7], [0.91, 9.03, 26.61], [0.82, 1.74, 26.69], [2.51, 7.51, 26.48], [-0.4, 10.85, 26.3], [-4.95, 7.12, 26.4], [1.28, 5.61, 26.19]], "largest_force_eV_per_A": 0.065}, "notes_on_the_results": {"warnings": ["Alone, the slab of K₃OI has states deep in its gap, as a face that isn't fully reconstructed does. Its bare levels, the dipole and the work may therefore be far from a real surface's, and so may the line-up where the crystals hardly bond.", "The joined cell has rearranged, moving an atom of O in K₃OI by 2.2 Å, and another search could end elsewhere.", "The crystals have begun to react or mix, and the values include that. These atoms have lost at least half of their shortest bonds to their own crystal, and are bonded to the other: 1 K of K₃OI (from O to O)."]}, "run_times": ["structure search with the learned potential PET-MAD and D3 (150 atoms): 414 s on 16 vCPUs (Intel Xeon).", "r²SCAN+rVV10 potentials and edges of a bulk crystal in our DFT code, 2 runs (5 to 40 atoms): 9 s each on 16 vCPUs (AMD EPYC).", "HSE06 band edges of a bulk crystal in our DFT code (5 atoms): 16 s on 16 vCPUs (Intel Xeon).", "HSE06 band edges of a bulk crystal in our DFT code (40 atoms): 12 s on 60 vCPUs (AMD EPYC).", "r²SCAN+rVV10 relaxation of a slab in our DFT code, 5 runs (50 to 150 atoms): 90 to 437 s each on 16 vCPUs (Intel Xeon).", "r²SCAN+rVV10 single point of a slab in our DFT code, 5 runs (50 to 150 atoms): 59 to 374 s each on 16 vCPUs (Intel Xeon)."]}